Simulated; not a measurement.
{"reaction": "IrF6 + CH3OH → Ir(CH3O)F5 + HF", "what": "Protolysis in the gas: the CH3O of CH3OH takes the place of F on Ir, and that leaves with its H.", "about": "One reaction of two uncharged molecules in the gas. The first is a precursor for atomic layer or chemical vapour deposition, a fragment of one or the product of its earlier exchanges, and the other a co-reactant, etchant, by-product or radical that it may meet. Such reactions run where doses overlap, and are only analogues of those on a surface. The reaction was listed by rule, so the same pair may react faster in another way, and its molecules may never have been made. Each is taken as a monomer, though some, such as BH3 and many of Al's, dimerise. Formulas show which atoms are joined, and no multiple bonds.", "method": {"program": "PySCF 2.15.1, in Gaussian basis sets with density fitting. Elements beyond Kr have scalar-relativistic core potentials, and lighter ones no relativity.", "search": "The learned potential OrbMol-v2 searched each molecule's shapes, conformers and spins. It sought the path from random guesses with the bonds half made, and by drawing the free molecules together, and followed each saddle down on both sides. Isomers of one complex are taken to interconvert freely.", "structures": "The lowest few forms of each molecule and the lowest path's saddles were relaxed in ωB97X-D3(BJ), in def2-TZVP with def2-SVP on C and H. So were that path's intermediates, and the reactants' complex and the deepest one where the potential binds them by over 34 kJ/mol, in one whole spin. That functional also gave the harmonic vibrations (by finite differences), the dipoles, the Mayer bond orders and the Hirshfeld charges, whose free atoms are spherical, spin-restricted Hartree–Fock ones.", "energies": "Single points on those structures in def2-TZVPD, with no counterpoise correction. ωB97M-V is the main method, and each molecule has the spin that is lowest in it. Open shells are unrestricted, and so is a singlet saddle, pair's complex or molecule with a partly filled d shell, where ωB97X-D3(BJ) finds that lower. Those states were tested for stability only in that functional, from which the others start. The d⁰ molecules of Cr, Ru and Os were tested too, unless a doubt says otherwise, but are taken as open shells only where all four functionals prefer that by 8 kJ/mol or more, since exact exchange favours it. Other singlet molecules are restricted and untested. r²SCAN has no exact exchange, and usually puts barriers too low. Spin–orbit coupling is left out, but for the levels of free O, OH and halogen atoms, which are from separate first-order PBE0 runs in our DFT code.", "CCSD(T)": "On restricted Hartree–Fock orbitals with a frozen core, in def2-TZVPP, plus MP2's change on going to def2-QZVPP. It isn't extrapolated to a complete basis. Transition metals' outer s and p shells, and the d shells of Ga to Br and In to I, are correlated in these valence bases with no counterpoise correction, which overbinds their saddles and complexes (by up to 26 kJ/mol, or 39%, in a few tests in MP2).", "thermal_terms": "Ideal gases at 1 bar, of rigid rotors with unscaled harmonic vibrations, each in one conformer. The entropy of modes under about 100 cm⁻¹ is damped by Grimme's formula. All the methods share these terms.", "rates": "Transition-state theory from the free reactants over each saddle, with Eckart's tunnelling. That is in series with their meeting, as hard spheres 5 Å across, and with the products' parting, by detailed balance with such a meeting (or for a single product, with its falling apart at kT/h). They're forward rates, in the limit of high pressure, with any complex in a steady state. An error of 10 kJ/mol changes one eightfold at 300 °C. The shared entropies' error can be tenfold too, and isn't in the spread."}, "known_errors": ["Against measurements on small molecules, ωB97M-V missed three of our five marks. Its reaction enthalpies are off by 7 kJ/mol on average (8%) in 27 cases with no transition metal, which passed, and by 20 (24%) in 14 with one, which missed. Its 16 rates of abstraction are off threefold on average, which passed. Its 12 other rates are off twentyfold, and their changes between like cases by 106%, which missed. The worst are its only two of transition metals: Ti(NMe2)4 with NH3 is ten million times too slow, for no known reason, and Fe(CO)4 with H2, which changes spin, 20,000 times too fast. Its 20 activation energies are off by 7 kJ/mol (42%), which missed. In that order CCSD(T), which lacks that Ti case, is off by 6%, 16%, elevenfold, eightfold and 21%. Four more cases have no calculated rate. Nearly all the rates are of silanes and germanes, and none is of Mo, W, Ru, Rh or Ir, nor of an exchange between centres, a silylation, an addition to an oxo or a transfer of O.", "In 47 random cases with a rate, most of them small, a separate search from other random starts gave one over ten times higher in 1 (2%), by 300,000 times, and over ten times lower in 2.", "DFT refines only the potential's lowest saddle for a stage, unless that fails. "], "molecules": {"IrF6": {"spin": "quartet", "reacting_bonds": ["Ir–F 1.83 Å, order 0.96"], "charges_e": ["Ir +0.87"], "dipole_D": 0.0, "symmetry_number": 24}, "CH3OH": {"spin": "singlet", "reacting_bonds": ["H–O 0.96 Å, order 0.98"], "dipole_D": 1.78, "symmetry_number": 1}, "Ir(CH3O)F5": {"spin": "quartet", "other_spins_over_it_kJ_mol": {"doublet, as one determinant that mixes spins (⟨S²⟩ is 1.69 in ωB97M-V), so the pure spin's gap can be far from this": {"ωB97M-V": 34.4, "PW6B95-D3(BJ)": 33.3, "PBE0-D3(BJ)": 36.8, "r²SCAN-D4": 39.2}}, "reacting_bonds": ["Ir–O 1.85 Å, order 1.13"], "charges_e": ["Ir +0.81"], "dipole_D": 4.83, "symmetry_number": 1}, "HF": {"spin": "singlet", "reacting_bonds": ["H–F 0.93 Å, order 0.97"], "dipole_D": 1.9, "symmetry_number": 1}}, "reaction_enthalpy_at_298_K_kJ_mol": {"ωB97M-V": -63.2, "PW6B95-D3(BJ)": -69.4, "PBE0-D3(BJ)": -65.5, "r²SCAN-D4": -60.3, "CCSD(T)": -68.5, "range": "9.1 kJ/mol, 14% of their mean size", "signs": "agree"}, "of_which_zero_point_kJ_mol": -7.6, "reaction_entropy_at_298_K_J_mol_K": 1.4, "ωB97M-V_reaction_free_energy_at_1_bar_kJ_mol": {"100 °C": -63.5, "200 °C": -63.6, "300 °C": -63.8, "400 °C": -64.1}, "paths": [{"whole_spin": "quartet", "tries": 216, "path": "The lowest found. A lower one may exist.", "stages": [{"saddle_between": "the reactants' complex and the products' complex, by descents in DFT", "imaginary_mode_cm-1": "158i", "enthalpy_over_the_free_reactants_at_298_K_kJ_mol": {"ωB97M-V": 71.1, "PW6B95-D3(BJ)": 84.4, "PBE0-D3(BJ)": 101.7, "r²SCAN-D4": 125.8, "range": "54.7 kJ/mol, 57% of their mean size", "signs": "agree"}, "of_which_zero_point_kJ_mol": -11.3, "entropy_at_298_K_J_mol_K": -118.3, "parting": ["Ir–F 2.50 Å, order 0.18", "H–O 1.81 Å, order 0.04"], "forming": ["Ir–O 2.64 Å, order 0.13", "H–F 0.94 Å, order 0.91"], "charge_on_the_first_reactants_atoms_e": -0.37, "spin_on_them": 1.98, "structure_Å": "Ir 0.00 0.00 0.00; F 1.47 -0.81 0.83; F 1.18 1.09 -0.97; F 0.12 -1.24 -1.34; F -1.21 1.40 1.67; F -1.16 -1.10 0.94; F -1.45 0.79 -0.84; C 2.55 1.81 1.52; H 2.97 0.79 1.66; H 2.79 2.03 0.45; H 2.99 2.54 2.21; O 1.20 1.71 1.62; H -0.54 1.90 2.10"}], "lowest_complexes_found": [{"what": "the reactants' complex", "enthalpy_over_the_free_reactants_at_298_K_kJ_mol": {"ωB97M-V": -31.8, "PW6B95-D3(BJ)": -14.3, "PBE0-D3(BJ)": -8.4, "r²SCAN-D4": 20.4, "range": "52.2 kJ/mol, 279% of their mean size", "signs": "differ"}, "entropy_at_298_K_J_mol_K": -118.7, "parting": ["Ir–F 2.03 Å, order 0.43", "H–O 1.23 Å, order 0.48"], "forming": ["Ir–O 3.70 Å, order 0.00", "H–F 1.13 Å, order 0.53"], "charge_on_the_first_reactants_atoms_e": -0.45, "spin_on_them": 2.0}]}], "rates": {"°C": [100, 200, 300, 400], "log10_rate_constant_cm3_per_molecule_and_s": {"ωB97M-V": [-22.6, -20.4, -18.8, -17.7], "PW6B95-D3(BJ)": [-24.5, -21.8, -20.0, -18.8], "PBE0-D3(BJ)": [-26.9, -23.7, -21.6, -20.1], "r²SCAN-D4": [-30.3, -26.4, -23.8, -22.0], "range": [7.7, 6.0, 5.0, 4.3]}, "ωB97M-V_log10_chance_per_collision": [-13.2, -11.0, -9.5, -8.5], "ωB97M-V_limited_at_300_°C_by": "a saddle", "ωB97M-V_tunnelling_factor_at_the_highest_saddle": [1.0, 1.0, 1.0, 1.0]}, "doubts": ["An open 5d shell has strong spin–orbit coupling, which is left out, and can move these energies by tens of kJ/mol.", "Some of these results are doubtful; see the notes after them."], "notes_on_the_results": {"doubts": ["CCSD(T) is unsure for Ir(CH3O)F5, whose T1 diagnostic is 0.053."]}, "run_times": ["search over shapes, conformers and spins, with the learned potential OrbMol-v2, 4 runs (2 to 11 atoms): 12 to 72 s each on 4 vCPUs (AMD EPYC, Intel Xeon).", "ωB97X-D3(BJ) relaxations and vibrations, and single points in four functionals, in PySCF (7 atoms): 3,245 s on 16 vCPUs (AMD EPYC).", "ωB97X-D3(BJ) relaxations and vibrations, and single points in four functionals, in PySCF, 2 runs (2 to 6 atoms): 10 to 31 s each on 4 vCPUs (AMD EPYC).", "ωB97X-D3(BJ) relaxations and vibrations, and single points in four functionals, in PySCF (11 atoms): 3,830 s on 8 vCPUs (AMD EPYC).", "search for a reaction's path, with the learned potential OrbMol-v2, 2 runs (13 atoms): 203 to 769 s each on 16 vCPUs (AMD EPYC, Intel Xeon).", "ωB97X-D3(BJ) saddle search and vibrations, and single points in four functionals, in PySCF (13 atoms): 5,237 s on 8 vCPUs (AMD EPYC).", "ωB97X-D3(BJ) relaxation of a complex, its vibrations, and single points in four functionals, in PySCF (13 atoms): 3,600 s on 8 vCPUs (AMD EPYC).", "CCSD(T) in a triple-zeta basis, and MP2 in that and a quadruple-zeta one, in PySCF (7 atoms): 3,029 s on 16 vCPUs (AMD EPYC).", "CCSD(T) in a triple-zeta basis, and MP2 in that and a quadruple-zeta one, in PySCF, 2 runs (2 to 6 atoms): 4 to 21 s each on 4 vCPUs (AMD EPYC).", "CCSD(T) in a triple-zeta basis, and MP2 in that and a quadruple-zeta one, in PySCF (11 atoms): 9,535 s on 32 vCPUs (AMD EPYC)."]}